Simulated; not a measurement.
{"material": "P-4m2 Si₃Ge(110) [diamond structure (100)] on C222₁ Y₃TaO₇(010)", "family": "junctions of semiconductors and insulators", "design": {"substrate": "Y3TaO7", "film": "Si3Ge", "fit": 1}, "method": "One abrupt interface between two stoichiometric slabs in vacuum, at 0 K, with the film strained to the substrate. Indices are on the axes of each space group's standard setting. Each crystal was relaxed beforehand in r²SCAN+rVV10 in VASP. The learned potential PET-MAD ranked its faces and endings, and with D3 chose the arrangement, and but for magnetic metals and some other magnets set the film's thinning and inner displacements and each slab's far face, which DFT holds as they are. r²SCAN+rVV10 in our DFT code (PAW, 480 eV, dipole correction) relaxed up to 6 Å on each side of the interface, and the same atoms of each slab alone, for up to three pairs of endings. The values are those of the pair with the highest work of separation less the cost of its two cuts, which is the potential's less what the bare slabs gain in DFT. Band edges are those of the unstrained bulk crystals in HSE06, plus any spin–orbit shift from r²SCAN in VASP, lined up by the atoms' potentials in each slab's middle, and followed to the interface along any field there.", "check_against_measurements": {"summary": "The valence offsets were compared with published measurements on 103 pairs, whatever face was measured, and the conduction offsets on 40, many of them derived from measured gaps. They were 0.91 and 0.93 eV off (root mean square). Half of the valence offsets were within 0.38 eV, but 19 missed by over 1 eV, and the worst by 3.9 eV. Sorted afterwards, those with a face that is said to be made neutral by a partly filled plane, or with a warning of a field, did no better than predicting no change, and those with a gap of over 6 eV were about 1.2 eV off. The work and the dipole are unchecked. About a fifth of the library was added after this comparison: most of its magnets, ordered alloys and semimetals, every crystal of over 24 atoms, and those with Pr, Nd or a noble gas.", "properties": {"valence offset": {"bar": "missed, with a mean error in a change of 0.92 eV, against a bar of 0.35 and 1.76 for predicting no change", "least_change_taken_as_resolved": "0.95 eV"}, "conduction offset": {"bar": "missed, with a mean error in a change of 0.70 eV, against a bar of 0.35 and 1.42 for predicting no change", "least_change_taken_as_resolved": "0.95 eV"}}}, "warnings": ["Under this face, Si₃Ge's ordered cell has planes with unlike shares of Si and Ge, where a random alloy's are alike. So its bare levels and the values belong to this ordering and ending, and needn't be the alloy's.", "Si₃Ge is a small ordered cell, which stands for a crystal whose mixed atoms are usually disordered. Its gap and band edges may differ from a random one's by a few tenths of an eV.", "Nothing tests how far the two crystals would react in time, or whether this interface could be grown. Other faces, endings or oxygen contents can give very different values."], "caution": "Some of these results are doubtful; see the notes after them.", "substrate": {"formula": "Y3TaO7", "space_group": "C222_1", "lattice_lengths_A": [7.451, 10.467, 7.424], "face": "(010)", "cells_in_the_ending": 1, "outer_planes_before_relaxing": "O, Y₂ at 1.3 Å, O₅ at 2.5 Å (the cut goes through a plane of O₆, and leaves it partly filled, with O)", "on_the_relaxed_bare_face": "each element's outermost atom lies at a depth of 0.0 Å for O, 1.3 Å for Y and 3.5 Å for Ta", "hse06_gap_eV": 5.07, "r2scan_rvv10_gap_without_spin_orbit_coupling_eV": 4.06, "spin_orbit_coupling_included": true, "bare_ionisation_energy_eV": 7.04, "bare_electron_affinity_eV": 1.97}, "film": {"formula": "Si3Ge", "space_group": "P-4m2", "lattice_lengths_A": [3.868, 3.868, 5.496], "face": "(110)", "cells_in_the_ending": 1, "outer_planes_before_relaxing": "Si, SiGe at 1.4 Å, Si₂ at 2.7 Å (the cut goes through a plane of Si₂, and leaves it partly filled, with Si)", "on_the_relaxed_bare_face": "each element's outermost atom lies at a depth of 0.0 Å for Si and 1.2 Å for Ge", "note": "The lattice lengths are the unstrained crystal's, and the bare levels the strained film's.", "hse06_gap_eV": 0.82, "r2scan_rvv10_gap_without_spin_orbit_coupling_eV": 0.47, "spin_orbit_coupling_included": true, "bare_ionisation_energy_eV": 4.83, "bare_electron_affinity_eV": 4.0}, "fit": "2 cells of Si₃Ge(110) on 1 of Y₃TaO₇(010), with [1-11] along [001], in 55.3 Å² and 168 atoms; the film is strained by −3.8% and −4.4% in the plane and +3.6% along its normal", "values": {"valence_offset_eV": 3.02, "conduction_offset_eV": -1.22, "work_of_separation_J_per_m2": 0.94, "shortest_distance_across_A": 1.65, "interface_dipole_eV": 0.81, "alignment": "straddling (type I), with the lower conduction edge in Si₃Ge and the higher valence edge in Si₃Ge"}, "standard_errors": {}, "definitions": {"valence_offset_eV": "The film's valence edge less the substrate's.", "conduction_offset_eV": "The film's conduction edge less the substrate's.", "work_of_separation_J_per_m2": "The energy to part the interface into two relaxed slabs, with the film still strained.", "shortest_distance_across_A": "The shortest distance between an atom of the substrate and one of the film.", "interface_dipole_eV": "How far joining raises the film's levels against the substrate's, from where a common vacuum level puts them."}, "search": ["the learned potential PET-MAD, with D3's dispersion, relaxed 32 placings, and has a work of separation of 1.08 J/m² for this one", "Y₃TaO₇ ends, before relaxing and in one cell of its face, in O, Y₂ at 1.3 Å, O₅ at 2.5 Å (the cut goes through a plane of O₆, and leaves it partly filled, with O)", "Si₃Ge ends, before relaxing and in one cell of its face, in Si, SiGe at 1.4 Å, Si₂ at 2.7 Å (the cut goes through a plane of Si₂, and leaves it partly filled, with Si)", "Si₃Ge's indices are on its ordered cell's axes, and its (110) is the (100) face of its parent diamond structure", "the far face of Si₃Ge, away from the interface, is capped with hydrogen, which the count of atoms includes"], "other_endings": [], "bonding": "shortest distance across 1.65 Å (Si–O, the film's atom first); contacts within 1.17 times their covalent radii and 0.7 Å of both atoms' shortest: Si–O 1.8 per nm² at 1.65 Å, Si–Y 1.8 per nm² at 3.21 Å, Ge–Y 3.6 per nm² at 3.28–3.53 Å", "structure": {"cell_A": [[7.424, 0.0, 0.0], [0.0, 7.451, 0.0], [0.0, 0.0, 64.0]], "symbols": "O Y Y O O O O O O Y Y Ta Ta O O O O O O O Y Y Y Y O O O O O O O Y Y Ta Ta O O O O O O O Y Y Y Y O O O O O O O Y Y Ta Ta O O O O O O O Y Y Y Y O O O O O O O Y Y Ta Ta O O O O O O Y Y O Si Ge Si Si Si Ge Si Si Si Ge Si Si Si Ge Si Si Si Ge Si Si Si Ge Si Si Si Ge Si Si Si Ge Si Si Si Ge Si Si H H H H Si Ge Si Si Si Ge Si Si Si Ge Si Si Si Ge Si Si Si Ge Si Si Si Ge Si Si Si Ge Si Si Si Ge Si Si Si Ge Si Si H H H H", "substrate_atoms": 88, "positions_from_the_learned_potential_A": [[1.86, 7.44, 7.34], [1.82, 5.82, 8.62], [1.9, 1.61, 8.61], [1.86, 3.72, 9.36], [7.25, 5.87, 9.67], [3.88, 1.57, 9.66], [3.83, 5.86, 9.63], [7.31, 1.58, 9.62], [1.86, 7.45, 10.24], [3.6, 3.93, 10.89], [0.11, 3.52, 10.88], [3.77, 0.02, 10.8], [7.37, 7.42, 10.8], [5.57, 7.45, 11.57], [0.18, 1.53, 12.18], [3.53, 5.93, 12.18], [3.42, 1.3, 12.26], [0.3, 6.17, 12.27], [5.57, 3.73, 11.98], [1.85, 3.73, 12.24], [5.52, 1.73, 13.28], [5.62, 5.72, 13.28], [1.8, 1.94, 13.64], [1.91, 5.51, 13.65], [5.57, 0.0, 14.64], [1.86, 0.0, 14.75], [7.12, 2.35, 14.76], [4.02, 5.1, 14.76], [3.9, 2.2, 14.81], [7.24, 5.25, 14.81], [1.86, 3.73, 15.39], [3.71, 0.19, 16.1], [0.0, 7.26, 16.1], [3.71, 3.73, 16.1], [0.0, 3.72, 16.1], [5.57, 3.73, 16.8], [0.19, 5.25, 17.38], [3.52, 2.2, 17.38], [3.4, 5.1, 17.43], [0.31, 2.35, 17.43], [5.57, 0.0, 17.45], [1.86, 0.0, 17.55], [5.51, 5.46, 18.53], [5.62, 1.99, 18.53], [1.8, 5.72, 18.9], [1.91, 1.73, 18.9], [5.57, 3.73, 19.88], [1.86, 3.73, 19.98], [7.12, 6.08, 20.0], [4.02, 1.37, 20.0], [3.9, 5.93, 20.04], [7.24, 1.52, 20.04], [1.86, 0.0, 20.63], [3.71, 3.92, 21.33], [0.0, 3.53, 21.33], [3.71, 0.01, 21.33], [0.0, 7.44, 21.33], [5.57, 0.0, 22.03], [0.19, 1.52, 22.62], [3.52, 5.93, 22.62], [3.4, 1.37, 22.67], [0.31, 6.08, 22.67], [5.57, 3.73, 22.68], [1.86, 3.73, 22.78], [5.51, 1.78, 23.75], [5.62, 5.67, 23.78], [1.8, 2.0, 24.14], [1.91, 5.45, 24.15], [5.6, 0.01, 25.13], [1.85, 0.0, 25.4], [7.1, 2.52, 25.1], [4.02, 5.06, 25.25], [3.9, 2.21, 25.25], [7.26, 5.24, 25.25], [1.87, 3.71, 25.91], [3.82, 0.25, 26.45], [7.34, 7.21, 26.53], [3.69, 3.75, 26.69], [0.04, 3.69, 26.6], [5.59, 3.71, 27.3], [0.09, 5.29, 27.8], [3.66, 2.1, 27.82], [3.55, 5.2, 27.91], [0.14, 2.08, 27.68], [5.51, 7.39, 27.89], [5.56, 5.46, 28.85], [5.68, 1.91, 28.81], [5.66, 3.66, 30.21], [2.2, 5.55, 55.79], [4.08, 1.78, 54.37], [3.95, 5.51, 54.31], [4.02, 7.37, 52.95], [3.95, 3.65, 52.95], [2.13, 7.38, 51.55], [5.84, 7.36, 51.53], [2.15, 5.49, 50.13], [5.82, 5.52, 50.12], [3.98, 1.78, 48.7], [3.98, 5.5, 48.72], [4.0, 7.33, 47.29], [3.97, 3.68, 47.29], [2.13, 7.37, 45.86], [5.84, 7.37, 45.88], [2.14, 5.47, 44.46], [5.82, 5.54, 44.46], [3.98, 1.78, 43.03], [3.98, 5.5, 43.05], [4.0, 7.33, 41.62], [3.97, 3.68, 41.62], [2.13, 7.37, 40.19], [5.84, 7.37, 40.21], [2.14, 5.47, 38.79], [5.82, 5.54, 38.79], [3.98, 1.78, 37.36], [3.98, 5.5, 37.38], [3.97, 7.34, 35.99], [3.99, 3.67, 35.92], [2.11, 7.36, 34.58], [5.8, 7.39, 34.61], [2.14, 5.52, 33.1], [5.76, 5.61, 33.12], [3.89, 1.32, 31.54], [3.94, 5.88, 31.67], [4.44, 3.64, 31.3], [2.19, 4.35, 56.66], [2.19, 6.77, 56.64], [2.92, 1.75, 55.35], [5.11, 5.46, 55.21], [5.91, 1.82, 55.79], [0.36, 5.51, 54.37], [0.23, 1.78, 54.31], [0.3, 3.64, 52.95], [0.24, 7.37, 52.95], [5.84, 3.65, 51.55], [2.13, 3.64, 51.53], [5.86, 1.76, 50.13], [2.11, 1.8, 50.12], [0.27, 5.5, 48.7], [0.27, 1.78, 48.72], [0.28, 3.61, 47.29], [0.25, 7.4, 47.29], [5.84, 3.64, 45.86], [2.13, 3.64, 45.88], [5.85, 1.74, 44.46], [2.11, 1.81, 44.46], [0.27, 5.5, 43.03], [0.27, 1.78, 43.05], [0.28, 3.61, 41.62], [0.25, 7.4, 41.62], [5.84, 3.64, 40.19], [2.13, 3.64, 40.21], [5.85, 1.74, 38.79], [2.11, 1.81, 38.79], [0.27, 5.5, 37.36], [0.27, 1.78, 37.38], [0.31, 3.61, 35.93], [0.24, 7.4, 35.97], [5.88, 3.64, 34.47], [2.15, 3.63, 34.48], [5.75, 1.69, 33.08], [2.13, 1.74, 33.09], [0.25, 6.05, 31.74], [0.25, 1.25, 31.8], [0.83, 0.03, 29.93], [5.9, 0.62, 56.66], [5.9, 3.04, 56.64], [6.63, 5.47, 55.35], [1.4, 1.74, 55.21]], "relaxed_positions_A": [[1.86, 7.44, 7.34], [1.82, 5.82, 8.62], [1.9, 1.61, 8.61], [1.86, 3.72, 9.36], [7.25, 5.87, 9.67], [3.88, 1.57, 9.66], [3.83, 5.86, 9.63], [7.31, 1.58, 9.62], [1.86, 7.45, 10.24], [3.6, 3.93, 10.89], [0.11, 3.52, 10.88], [3.77, 0.02, 10.8], [7.37, 7.42, 10.8], [5.57, 7.45, 11.57], [0.18, 1.53, 12.18], [3.53, 5.93, 12.18], [3.42, 1.3, 12.26], [0.3, 6.17, 12.27], [5.57, 3.73, 11.98], [1.85, 3.73, 12.24], [5.52, 1.73, 13.28], [5.62, 5.72, 13.28], [1.8, 1.94, 13.64], [1.91, 5.51, 13.65], [5.57, 0.0, 14.64], [1.86, 0.0, 14.75], [7.12, 2.35, 14.76], [4.02, 5.1, 14.76], [3.9, 2.2, 14.81], [7.24, 5.25, 14.81], [1.86, 3.73, 15.39], [3.71, 0.19, 16.1], [0.0, 7.26, 16.1], [3.71, 3.73, 16.1], [0.0, 3.72, 16.1], [5.57, 3.73, 16.8], [0.19, 5.25, 17.38], [3.52, 2.2, 17.38], [3.4, 5.1, 17.43], [0.31, 2.35, 17.43], [5.57, 0.0, 17.45], [1.86, 0.0, 17.55], [5.51, 5.46, 18.53], [5.62, 1.99, 18.53], [1.8, 5.72, 18.9], [1.91, 1.73, 18.9], [5.57, 3.73, 19.88], [1.86, 3.73, 19.98], [7.12, 6.08, 20.0], [4.02, 1.37, 20.0], [3.9, 5.93, 20.04], [7.24, 1.52, 20.04], [1.86, 0.0, 20.63], [3.71, 3.92, 21.33], [0.0, 3.53, 21.33], [3.71, 0.01, 21.33], [0.0, 7.44, 21.33], [5.57, 0.0, 22.03], [0.19, 1.52, 22.62], [3.52, 5.93, 22.62], [3.4, 1.37, 22.67], [0.31, 6.08, 22.67], [5.57, 3.73, 22.68], [1.86, 3.73, 22.78], [5.52, 1.77, 23.75], [5.64, 5.67, 23.76], [1.81, 2.01, 24.15], [1.92, 5.44, 24.15], [5.6, 0.0, 25.14], [1.88, -0.0, 25.4], [7.12, 2.51, 25.11], [4.05, 4.99, 25.17], [3.9, 2.2, 25.24], [7.27, 5.24, 25.24], [1.88, 3.72, 25.93], [3.84, 0.23, 26.49], [7.35, 7.21, 26.51], [3.71, 3.74, 26.65], [0.04, 3.7, 26.61], [5.6, 3.71, 27.31], [0.1, 5.31, 27.79], [3.68, 2.11, 27.8], [3.59, 5.28, 27.79], [0.17, 2.09, 27.68], [5.59, 7.42, 27.93], [5.55, 5.46, 28.86], [5.69, 1.94, 28.83], [5.6, 3.67, 30.22], [2.05, 5.57, 55.7], [3.93, 1.81, 54.29], [3.8, 5.53, 54.23], [3.87, 7.39, 52.87], [3.8, 3.67, 52.87], [1.98, 7.4, 51.46], [5.69, 7.38, 51.44], [2.0, 5.51, 50.04], [5.67, 5.55, 50.03], [3.84, 1.8, 48.61], [3.84, 5.53, 48.63], [3.85, 7.35, 47.2], [3.82, 3.7, 47.2], [1.98, 7.39, 45.77], [5.69, 7.39, 45.8], [2.0, 5.49, 44.37], [5.68, 5.56, 44.37], [3.84, 1.8, 42.94], [3.84, 5.53, 42.96], [3.85, 7.35, 41.54], [3.82, 3.7, 41.54], [1.98, 7.39, 40.11], [5.69, 7.39, 40.13], [2.0, 5.49, 38.7], [5.68, 5.56, 38.7], [3.84, 1.8, 37.27], [3.84, 5.53, 37.29], [3.79, 7.36, 35.91], [3.89, 3.69, 35.84], [1.94, 7.39, 34.44], [5.63, 7.4, 34.55], [2.04, 5.52, 33.01], [5.59, 5.65, 33.05], [3.76, 1.29, 31.4], [3.8, 5.92, 31.52], [4.32, 3.64, 31.26], [2.04, 4.37, 56.58], [2.04, 6.79, 56.55], [2.77, 1.77, 55.26], [4.97, 5.48, 55.13], [5.77, 1.85, 55.7], [0.22, 5.53, 54.29], [0.09, 1.8, 54.23], [0.16, 3.67, 52.87], [0.09, 7.39, 52.87], [5.69, 3.67, 51.46], [1.98, 3.66, 51.44], [5.71, 1.78, 50.04], [1.96, 1.82, 50.03], [0.12, 5.52, 48.61], [0.12, 1.8, 48.63], [0.14, 3.63, 47.2], [0.11, 7.42, 47.2], [5.69, 3.66, 45.77], [1.98, 3.66, 45.8], [5.71, 1.76, 44.37], [1.96, 1.84, 44.37], [0.12, 5.52, 42.94], [0.12, 1.8, 42.96], [0.14, 3.63, 41.54], [0.11, 7.42, 41.54], [5.69, 3.66, 40.11], [1.98, 3.66, 40.13], [5.71, 1.76, 38.7], [1.96, 1.84, 38.7], [0.12, 5.52, 37.27], [0.12, 1.8, 37.29], [0.19, 3.63, 35.84], [0.1, 7.42, 35.88], [5.77, 3.67, 34.37], [2.04, 3.66, 34.42], [5.57, 1.69, 33.02], [2.03, 1.81, 33.0], [0.11, 6.05, 31.72], [0.09, 1.27, 31.81], [1.08, 0.05, 30.11], [5.76, 0.64, 56.58], [5.76, 3.06, 56.55], [6.48, 5.49, 55.26], [1.26, 1.76, 55.13]], "largest_force_eV_per_A": 0.057}, "notes_on_the_results": {"warnings": ["Y₃TaO₇'s bare levels, and so the dipole, are those of its partly filled plane, and may be far from a real surface's. So may the line-up, where the crystals hardly bond.", "Alone, the slab of Si₃Ge has states deep in its gap, as a face that isn't fully reconstructed does. Its bare levels, the dipole and the work may therefore be far from a real surface's, and so may the line-up where the crystals hardly bond.", "Alone, the slab of Si₃Ge has rearranged, moving an atom of Si by 2.1 Å. Its bare levels are that slab's, and the work is measured against it."]}, "run_times": ["structure search with the learned potential PET-MAD and D3 (168 atoms): 396 s on 16 vCPUs (AMD EPYC).", "r²SCAN+rVV10 potentials and edges of a bulk crystal in our DFT code, 2 runs (4 to 22 atoms): 4 to 15 s each on 16 vCPUs (AMD EPYC).", "HSE06 band edges of a bulk crystal in our DFT code (22 atoms): 13 s on 60 vCPUs (AMD EPYC).", "HSE06 band edges of a bulk crystal in our DFT code (4 atoms): 7 s on 16 vCPUs (AMD EPYC).", "r²SCAN+rVV10 relaxation of a slab in our DFT code, 3 runs (80 to 168 atoms): 66 to 376 s each on 16 vCPUs (AMD EPYC).", "r²SCAN+rVV10 single point of a slab in our DFT code, 3 runs (80 to 168 atoms): 60 to 331 s each on 16 vCPUs (AMD EPYC)."]}